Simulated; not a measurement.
{"formula": "Cs2B2S7", "space_group": "C2/c", "property": "relaxed structure and formation energy", "method": {"name": "r²SCAN+rVV10", "program": "dft"}, "notes": ["A learned potential took the relaxation's first steps, and DFT finished it. No distortion of lower symmetry was looked for, except any that an order of spins or orbitals brings, so the crystal may be unstable against one.", "The hull is built from a list of measured and predicted phases of these elements, in the same method. Most of those were relaxed by a learned potential and then loosely by DFT, which in a few left the potential's cell as it was.", "A label such as S1 counts that element's sites, in the structure's order.", "The formation energy is relative to bcc Cs, α-rhombohedral B and orthorhombic S₈.", "Our list of phases has no other structure of this formula, so none was compared.", "The gap in r²SCAN+rVV10 is typically 20 to 30% too narrow, by our tests."], "structure": {"cell": {"a": 15.491, "b": 7.327, "c": 12.464, "beta": 125.09}, "sites": [["Cs", "8f", 0.1054, 0.2429, 0.0207], ["B", "8f", 0.1153, 0.2688, 0.3529], ["S", "4e", 0, 0.4358, 0.25], ["S", "8f", 0.0755, 0.0322, 0.2707], ["S", "8f", 0.1389, 0.2781, 0.5215], ["S", "8f", 0.2257, 0.3745, 0.3493]], "relaxed_in": "r²SCAN+rVV10", "before_relaxation": {"source": "a guess, made by putting other elements into another crystal's structure, and relaxing or resizing it with learned potentials", "space_group": "C2/c", "cell": {"a": 15.73, "b": 7.568, "c": 12.851, "beta": 126.86}, "sites": [["Cs", "8f", 0.1072, 0.2403, 0.0221], ["B", "8f", 0.1161, 0.2738, 0.3536], ["S", "4e", 0, 0.4352, 0.25], ["S", "8f", 0.076, 0.0429, 0.2737], ["S", "8f", 0.139, 0.2873, 0.5175], ["S", "8f", 0.2281, 0.3685, 0.3533]]}}, "values": {"formation_energy_eV_per_atom": -0.803, "energy_above_hull_meV_per_atom": 10, "cohesive_energy_eV_per_atom": 4.05, "band_gap_eV": 3.0, "gap_is_direct": false, "least_direct_gap_eV": 3.07, "density_g_per_cm3": 2.94, "volume_Å3_per_atom": 26.31, "magnetic_order": "none", "dimensions_of_bonding": 3, "is_polar": false, "nearest_neighbours_Å": {"B–S": 1.9, "Cs–S": 3.45}, "neighbours": {"Cs": "9 S at 3.45 to 3.85 Å [1 more S at 4.27 Å]", "B": "4 S (1 at 1.90, 2 at 1.92 and 1 at 1.93 Å)", "S1": "2 B at 1.92 Å (101° apart) and 2 Cs at 3.64 Å", "S2": "1 B at 1.93 Å, 1 S at 2.09 Å (B–S–S 96°) and 3 Cs (1 at 3.51, 1 at 3.66 and 1 at 3.74 Å)", "S3": "1 B at 1.92 Å, 1 S at 2.09 Å (B–S–S 108°) and 3 Cs (1 at 3.52, 1 at 3.55 and 1 at 3.85 Å)", "S4": "1 B at 1.90 Å, 1 S at 2.09 Å (B–S–S 106°) and 2 Cs at 3.45 and 3.52 Å"}, "shortest_distances_of_other_pairs_Å": {"Cs–B": 4.06}, "lowest_mixture_of_other_formulas": [{"formula": "Cs3B3S10", "space_group": "P-1", "share_of_atoms": 0.97, "formation_energy_eV_per_atom": -0.839, "structure_is_by_analogy": true}, {"formula": "S", "share_of_atoms": 0.03}], "energy_above_that_mixture_meV_per_atom": 10}, "notes_on_the_results": {"notes": ["Through its 4 S, B shares a corner with 1 B (B–S–B 101°). That count leaves out Cs.", "The relaxed crystal is itself among the listed phases, one built by analogy with a form of K₂B₂S₇.", "No moments survive from a start with parallel spins.", "The band gap is indirect, from a point near k = (0.13, 0, 0.27) to the zone-boundary point k = (1, 0, 0). The least direct gap lies at the zone-boundary point k = (1, 0, 0). Here k is in the reciprocal axes of the conventional cell."], "on_the_method": {"known_error": "On compounds with a large volume per atom in our tests, it missed measured formation enthalpies by 0.06 eV per atom and volumes by 1.7% on average. Its competing phases and elements may have used any of our builds. Put on one zero, their energies agreed within 0.13 meV per atom in nine of ten, but about one magnetic run in fifty ended in another state."}}, "run_times": {"relaxation_and_ground_state": ["The learned potential PET-MAD, first guess at the structure, which DFT may not use (22 atoms): 14 s on 4 vCPUs (AMD EPYC).", "r²SCAN+rVV10 single point, 2 runs (22 atoms): 8 s (72 k-points) and 9 s (18 k-points, spin-polarised) on 16 vCPUs (AMD EPYC).", "r²SCAN+rVV10 relaxation (22 atoms, 18 k-points, 8 steps): 15 s on 16 vCPUs (AMD EPYC).", "r²SCAN+rVV10 single point with band energies, 5 runs (22 atoms, 24 k-points): from 7 s (bands at 17 k-points) to 12 s (bands at 50 k-points) on 16 vCPUs (AMD EPYC), summing to 47 s.", "Together these used 22 vCPU-minutes."]}}